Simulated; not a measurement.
{"material": "R-3m Ba₃V₂O₈(01-12) on Pnma Sb₂S₃(100)", "family": "junctions of semiconductors and insulators", "design": {"substrate": "Sb2S3", "film": "Ba3V2O8", "fit": 1}, "method": "One abrupt interface between two stoichiometric slabs in vacuum, at 0 K, with the film strained to the substrate. Indices are on the axes of each space group's standard setting. Each crystal was relaxed beforehand in r²SCAN+rVV10 in VASP. The learned potential PET-MAD ranked its faces and endings, and with D3 chose the arrangement, and but for magnetic metals and some other magnets set the film's thinning and inner displacements and each slab's far face, which DFT holds as they are. r²SCAN+rVV10 in our DFT code (PAW, 480 eV, dipole correction) relaxed up to 6 Å on each side of the interface, and the same atoms of each slab alone, for up to three pairs of endings. The values are those of the pair with the highest work of separation less the cost of its two cuts, which is the potential's less what the bare slabs gain in DFT. Band edges are those of the unstrained bulk crystals in HSE06, plus any spin–orbit shift from r²SCAN in VASP, lined up by the atoms' potentials in each slab's middle, and followed to the interface along any field there.", "check_against_measurements": {"summary": "The valence offsets were compared with published measurements on 103 pairs, whatever face was measured, and the conduction offsets on 40, many of them derived from measured gaps. They were 0.91 and 0.93 eV off (root mean square). Half of the valence offsets were within 0.38 eV, but 19 missed by over 1 eV, and the worst by 3.9 eV. Sorted afterwards, those with a face that is said to be made neutral by a partly filled plane, or with a warning of a field, did no better than predicting no change, and those with a gap of over 6 eV were about 1.2 eV off. The work and the dipole are unchecked. About a fifth of the library was added after this comparison: most of its magnets, ordered alloys and semimetals, every crystal of over 24 atoms, and those with Pr, Nd or a noble gas.", "properties": {"valence offset": {"bar": "missed, with a mean error in a change of 0.92 eV, against a bar of 0.35 and 1.76 for predicting no change", "least_change_taken_as_resolved": "0.95 eV"}, "conduction offset": {"bar": "missed, with a mean error in a change of 0.70 eV, against a bar of 0.35 and 1.42 for predicting no change", "least_change_taken_as_resolved": "0.95 eV"}}}, "known_limit": "Our DFT code often warns that a k-mesh, which is shifted off Γ, lacks the crystal's symmetry. For 107 bulk crystals with that warning, the HSE06 gaps were within 0.1 eV of VASP's. Its effect on the slabs is untested.", "warnings": ["Nothing tests how far the two crystals would react in time, or whether this interface could be grown. Other faces, endings or oxygen contents can give very different values."], "substrate": {"formula": "Sb2S3", "space_group": "Pnma", "lattice_lengths_A": [11.443, 3.839, 11.22], "face": "(100)", "cells_in_the_ending": 1, "outer_planes_before_relaxing": "S, SbS at 0.8 Å, SbS at 1.9 Å, SbS at 2.8 Å", "on_the_relaxed_bare_face": "each element's outermost atom lies at a depth of 0.0 Å for S and 0.7 Å for Sb", "hse06_gap_eV": 1.78, "r2scan_rvv10_gap_without_spin_orbit_coupling_eV": 1.47, "spin_orbit_coupling_included": true, "bare_ionisation_energy_eV": 5.78, "bare_electron_affinity_eV": 4.0}, "film": {"formula": "Ba3V2O8", "space_group": "R-3m", "lattice_lengths_A": [5.751, 5.751, 21.286], "face": "(01-12)", "cells_in_the_ending": 1, "outer_planes_before_relaxing": "BaO, O at 0.5 Å, V at 1.2 Å, BaO₄ at 2.1 Å", "on_the_relaxed_bare_face": "each element's outermost atom lies at a depth of 0.0 Å for O, 0.5 Å for Ba and 1.3 Å for V", "note": "The lattice lengths are the unstrained crystal's, and the bare levels the strained film's.", "hse06_gap_eV": 5.34, "r2scan_rvv10_gap_without_spin_orbit_coupling_eV": 4.16, "spin_orbit_coupling_included": true, "bare_ionisation_energy_eV": 6.73, "bare_electron_affinity_eV": 1.39}, "fit": "2 cells of Ba₃V₂O₈(01-12) on 2 of Sb₂S₃(100), with [01-1-1] along [010], in 86.1 Å² and 184 atoms; the film is strained by −2.0% and −2.5% in the plane and +2.1% along its normal", "values": {"valence_offset_eV": -2.18, "conduction_offset_eV": 1.38, "work_of_separation_J_per_m2": 0.43, "shortest_distance_across_A": 2.25, "interface_dipole_eV": -1.23, "alignment": "straddling (type I), with the lower conduction edge in Sb₂S₃ and the higher valence edge in Sb₂S₃"}, "standard_errors": {}, "definitions": {"valence_offset_eV": "The film's valence edge less the substrate's.", "conduction_offset_eV": "The film's conduction edge less the substrate's.", "work_of_separation_J_per_m2": "The energy to part the interface into two relaxed slabs, with the film still strained.", "shortest_distance_across_A": "The shortest distance between an atom of the substrate and one of the film.", "interface_dipole_eV": "How far joining raises the film's levels against the substrate's, from where a common vacuum level puts them."}, "search": ["the learned potential PET-MAD, with D3's dispersion, relaxed 32 placings, and has a work of separation of 0.46 J/m² for this one", "Sb₂S₃ ends, before relaxing and in one cell of its face, in S, SbS at 0.8 Å, SbS at 1.9 Å, SbS at 2.8 Å", "Ba₃V₂O₈ ends, before relaxing and in one cell of its face, in BaO, O at 0.5 Å, V at 1.2 Å, BaO₄ at 2.1 Å"], "other_endings": [], "bonding": "shortest distance across 2.25 Å (O–Sb, the film's atom first); contacts within 1.17 times their covalent radii and 0.7 Å of both atoms' shortest: O–Sb 1.2 per nm² at 2.25 Å, Ba–S 3.5 per nm² at 3.12–3.27 Å", "structure": {"cell_A": [[7.678, 0.0, 0.0], [0.0, 11.22, 0.0], [0.0, 0.0, 56.0]], "symbols": "S Sb S S Sb Sb S S Sb S S Sb S S Sb Sb S S Sb S S Sb S S Sb Sb S S Sb S S Sb S S Sb Sb S S Sb S S Sb S S Sb Sb S S Sb S S Sb S S Sb Sb S S Sb S S Sb S S Sb Sb S S Sb S S Sb S S Sb Sb S S Sb S O Ba O V O O Ba O O V O Ba O O Ba O V O O Ba O O V O Ba O O Ba O V O O Ba O O V O Ba O O Ba O V O O Ba O O V O Ba O O Ba O V O O Ba O O V O Ba O O Ba O V O O Ba O O V O Ba O O Ba O V O O Ba O O V O Ba O O Ba O V O O Ba O O V O Ba O", "substrate_atoms": 80, "positions_from_the_learned_potential_A": [[0.95, 2.08, 7.16], [2.87, 0.43, 7.85], [2.87, 4.95, 7.9], [0.96, 9.77, 8.97], [0.95, 3.83, 9.09], [2.87, 7.6, 9.84], [2.87, 1.31, 10.12], [0.95, 6.25, 10.87], [0.95, 10.8, 11.21], [2.87, 9.02, 11.89], [0.96, 3.47, 12.89], [2.88, 5.22, 13.54], [2.88, 0.68, 13.81], [0.96, 6.98, 14.66], [0.96, 1.95, 14.91], [2.88, 9.27, 15.56], [2.88, 4.24, 15.81], [0.96, 10.54, 16.66], [0.96, 6.0, 16.93], [2.88, 7.75, 17.58], [0.96, 2.14, 18.61], [2.88, 0.39, 19.26], [2.88, 4.93, 19.53], [0.96, 9.85, 20.38], [0.96, 3.66, 20.63], [2.88, 7.56, 21.28], [2.88, 1.37, 21.53], [0.96, 6.29, 22.38], [0.96, 10.83, 22.65], [2.88, 9.08, 23.3], [0.89, 3.54, 24.31], [2.98, 5.48, 25.21], [2.96, 0.81, 25.26], [1.1, 7.07, 26.19], [1.13, 2.21, 26.34], [3.02, 9.28, 27.07], [2.86, 4.01, 27.25], [1.03, 10.58, 28.07], [0.74, 6.03, 28.44], [3.02, 8.03, 29.26], [4.79, 2.08, 7.16], [6.71, 0.43, 7.85], [6.71, 4.95, 7.9], [4.79, 9.77, 8.97], [4.79, 3.83, 9.09], [6.71, 7.6, 9.84], [6.71, 1.31, 10.12], [4.79, 6.25, 10.87], [4.79, 10.8, 11.21], [6.71, 9.02, 11.89], [4.8, 3.47, 12.89], [6.72, 5.22, 13.54], [6.72, 0.68, 13.81], [4.8, 6.98, 14.66], [4.8, 1.95, 14.91], [6.72, 9.27, 15.56], [6.72, 4.24, 15.81], [4.8, 10.54, 16.66], [4.8, 6.0, 16.93], [6.72, 7.75, 17.58], [4.8, 2.14, 18.61], [6.72, 0.39, 19.26], [6.72, 4.93, 19.53], [4.8, 9.85, 20.38], [4.8, 3.66, 20.63], [6.72, 7.56, 21.28], [6.72, 1.37, 21.53], [4.8, 6.29, 22.38], [4.8, 10.83, 22.65], [6.72, 9.08, 23.3], [4.93, 3.55, 24.4], [6.74, 5.22, 25.05], [6.71, 0.66, 25.22], [4.73, 6.94, 26.3], [4.83, 1.99, 26.38], [6.77, 9.77, 26.69], [6.81, 4.32, 27.41], [4.94, 10.66, 28.13], [4.69, 6.19, 28.91], [6.64, 7.76, 28.85], [2.63, 3.21, 48.84], [1.89, 6.04, 48.3], [5.32, 3.24, 47.99], [3.71, 3.22, 47.54], [0.35, 4.66, 46.68], [0.35, 7.39, 46.69], [5.72, 6.02, 46.47], [3.43, 7.41, 46.58], [3.42, 4.65, 46.57], [0.13, 3.22, 45.8], [6.27, 8.83, 45.08], [1.87, 6.03, 44.71], [1.29, 3.21, 44.53], [4.54, 6.04, 44.1], [3.97, 3.23, 43.92], [7.26, 6.01, 43.52], [5.71, 6.02, 42.84], [2.43, 7.43, 42.13], [2.38, 4.68, 42.17], [0.12, 3.22, 42.0], [5.5, 4.63, 41.87], [5.53, 7.38, 41.84], [2.2, 6.04, 41.16], [0.66, 6.0, 40.47], [3.93, 8.83, 40.11], [3.37, 6.06, 39.9], [6.62, 3.18, 39.5], [6.05, 6.03, 39.29], [1.65, 3.27, 38.94], [0.1, 3.21, 38.24], [4.5, 4.62, 37.53], [4.44, 7.48, 37.56], [2.19, 6.02, 37.39], [7.57, 7.43, 37.27], [7.6, 4.57, 37.23], [4.27, 3.23, 36.56], [2.7, 8.85, 35.94], [5.98, 6.02, 35.54], [5.47, 3.22, 35.33], [1.03, 6.08, 34.82], [0.44, 3.28, 34.65], [3.76, 6.06, 34.13], [2.16, 6.05, 33.51], [6.78, 7.48, 32.43], [6.37, 4.84, 33.06], [4.21, 3.22, 33.02], [1.9, 4.59, 32.64], [1.96, 7.47, 32.62], [6.38, 5.95, 31.79], [4.77, 6.15, 31.13], [0.58, 9.34, 31.03], [7.33, 5.29, 30.52], [2.63, 8.82, 48.84], [1.89, 0.43, 48.3], [5.32, 8.85, 47.99], [3.71, 8.83, 47.54], [0.35, 10.27, 46.68], [0.35, 1.78, 46.69], [5.72, 0.41, 46.47], [3.43, 1.8, 46.58], [3.42, 10.26, 46.57], [0.13, 8.83, 45.8], [6.27, 3.22, 45.08], [1.87, 0.42, 44.71], [1.29, 8.82, 44.53], [4.54, 0.43, 44.1], [3.97, 8.84, 43.92], [7.26, 0.4, 43.52], [5.71, 0.41, 42.84], [2.43, 1.82, 42.13], [2.38, 10.29, 42.17], [0.12, 8.82, 42.0], [5.5, 10.24, 41.87], [5.53, 1.77, 41.84], [2.2, 0.43, 41.16], [0.66, 0.39, 40.47], [3.93, 3.22, 40.11], [3.37, 0.45, 39.9], [6.62, 8.79, 39.5], [6.05, 0.42, 39.29], [1.65, 8.88, 38.94], [0.1, 8.82, 38.24], [4.5, 10.23, 37.53], [4.44, 1.87, 37.56], [2.19, 0.41, 37.39], [7.57, 1.82, 37.27], [7.6, 10.18, 37.23], [4.27, 8.84, 36.56], [2.74, 3.32, 35.85], [6.04, 0.41, 35.53], [5.42, 8.77, 35.26], [0.99, 0.41, 34.91], [0.47, 8.81, 34.65], [3.7, 0.66, 34.56], [2.23, 0.45, 33.74], [6.6, 2.0, 32.82], [6.45, 10.37, 32.87], [4.32, 8.68, 32.76], [2.15, 10.19, 32.9], [1.94, 1.83, 32.77], [6.14, 0.59, 31.94], [4.53, 0.75, 31.57], [0.66, 2.88, 30.84], [7.19, 0.55, 30.59]], "relaxed_positions_A": [[0.95, 2.08, 7.16], [2.87, 0.43, 7.85], [2.87, 4.95, 7.9], [0.96, 9.77, 8.97], [0.95, 3.83, 9.09], [2.87, 7.6, 9.84], [2.87, 1.31, 10.12], [0.95, 6.25, 10.87], [0.95, 10.8, 11.21], [2.87, 9.02, 11.89], [0.96, 3.47, 12.89], [2.88, 5.22, 13.54], [2.88, 0.68, 13.81], [0.96, 6.98, 14.66], [0.96, 1.95, 14.91], [2.88, 9.27, 15.56], [2.88, 4.24, 15.81], [0.96, 10.54, 16.66], [0.96, 6.0, 16.93], [2.88, 7.75, 17.58], [0.96, 2.14, 18.61], [2.88, 0.39, 19.26], [2.88, 4.93, 19.53], [0.96, 9.85, 20.38], [0.96, 3.66, 20.63], [2.88, 7.56, 21.28], [2.88, 1.37, 21.53], [0.96, 6.29, 22.38], [0.96, 10.83, 22.65], [2.88, 9.08, 23.3], [0.9, 3.54, 24.28], [2.99, 5.5, 25.19], [2.95, 0.78, 25.26], [1.08, 7.07, 26.17], [1.12, 2.2, 26.31], [3.04, 9.34, 27.09], [2.86, 4.02, 27.23], [1.05, 10.62, 28.1], [0.73, 6.03, 28.42], [3.01, 8.06, 29.27], [4.79, 2.08, 7.16], [6.71, 0.43, 7.85], [6.71, 4.95, 7.9], [4.79, 9.77, 8.97], [4.79, 3.83, 9.09], [6.71, 7.6, 9.84], [6.71, 1.31, 10.12], [4.79, 6.25, 10.87], [4.79, 10.8, 11.21], [6.71, 9.02, 11.89], [4.8, 3.47, 12.89], [6.72, 5.22, 13.54], [6.72, 0.68, 13.81], [4.8, 6.98, 14.66], [4.8, 1.95, 14.91], [6.72, 9.27, 15.56], [6.72, 4.24, 15.81], [4.8, 10.54, 16.66], [4.8, 6.0, 16.93], [6.72, 7.75, 17.58], [4.8, 2.14, 18.61], [6.72, 0.39, 19.26], [6.72, 4.93, 19.53], [4.8, 9.85, 20.38], [4.8, 3.66, 20.63], [6.72, 7.56, 21.28], [6.72, 1.37, 21.53], [4.8, 6.29, 22.38], [4.8, 10.83, 22.65], [6.72, 9.08, 23.3], [4.94, 3.55, 24.39], [6.77, 5.24, 25.03], [6.72, 0.65, 25.21], [4.74, 6.93, 26.32], [4.84, 2.0, 26.34], [6.78, 9.77, 26.74], [6.8, 4.32, 27.38], [4.95, 10.69, 28.16], [4.68, 6.21, 28.91], [6.64, 7.77, 28.88], [2.63, 3.23, 48.83], [1.89, 6.05, 48.29], [5.32, 3.25, 47.98], [3.72, 3.24, 47.52], [0.35, 4.68, 46.67], [0.35, 7.41, 46.68], [5.72, 6.04, 46.46], [3.43, 7.42, 46.56], [3.42, 4.66, 46.56], [0.13, 3.23, 45.79], [6.27, 8.84, 45.06], [1.87, 6.04, 44.69], [1.29, 3.23, 44.52], [4.54, 6.05, 44.08], [3.97, 3.24, 43.91], [7.26, 6.03, 43.51], [5.71, 6.03, 42.83], [2.43, 7.44, 42.12], [2.38, 4.69, 42.15], [0.12, 3.23, 41.98], [5.5, 4.64, 41.86], [5.53, 7.39, 41.82], [2.2, 6.05, 41.15], [0.66, 6.01, 40.45], [3.93, 8.84, 40.1], [3.37, 6.08, 39.88], [6.62, 3.2, 39.48], [6.05, 6.05, 39.27], [1.65, 3.28, 38.92], [0.11, 3.23, 38.23], [4.5, 4.64, 37.52], [4.45, 7.5, 37.55], [2.19, 6.04, 37.38], [7.57, 7.45, 37.25], [7.6, 4.59, 37.22], [4.27, 3.25, 36.54], [2.7, 8.87, 35.92], [5.98, 6.04, 35.52], [5.48, 3.23, 35.32], [1.01, 6.09, 34.81], [0.44, 3.3, 34.64], [3.73, 6.07, 34.15], [2.15, 6.06, 33.5], [6.78, 7.5, 32.45], [6.37, 4.86, 33.07], [4.2, 3.25, 33.01], [1.89, 4.61, 32.62], [1.96, 7.49, 32.61], [6.37, 5.97, 31.8], [4.76, 6.14, 31.15], [0.58, 9.35, 31.04], [7.32, 5.29, 30.53], [2.63, 8.84, 48.83], [1.89, 0.44, 48.29], [5.32, 8.86, 47.98], [3.72, 8.85, 47.52], [0.35, 10.29, 46.67], [0.35, 1.8, 46.68], [5.72, 0.43, 46.46], [3.43, 1.81, 46.56], [3.42, 10.27, 46.56], [0.13, 8.84, 45.79], [6.27, 3.23, 45.06], [1.87, 0.43, 44.69], [1.29, 8.84, 44.52], [4.54, 0.44, 44.08], [3.97, 8.85, 43.91], [7.26, 0.42, 43.51], [5.71, 0.42, 42.83], [2.43, 1.83, 42.12], [2.38, 10.3, 42.15], [0.12, 8.84, 41.98], [5.5, 10.25, 41.86], [5.53, 1.78, 41.82], [2.2, 0.44, 41.15], [0.66, 0.4, 40.45], [3.93, 3.23, 40.1], [3.37, 0.47, 39.88], [6.62, 8.81, 39.48], [6.05, 0.44, 39.27], [1.65, 8.89, 38.92], [0.11, 8.84, 38.23], [4.5, 10.25, 37.52], [4.45, 1.89, 37.55], [2.19, 0.43, 37.38], [7.57, 1.84, 37.25], [7.6, 10.2, 37.22], [4.27, 8.86, 36.54], [2.74, 3.33, 35.83], [6.03, 0.42, 35.51], [5.42, 8.79, 35.25], [0.98, 0.43, 34.9], [0.47, 8.83, 34.64], [3.68, 0.67, 34.57], [2.22, 0.47, 33.73], [6.59, 2.01, 32.82], [6.45, 10.38, 32.87], [4.33, 8.7, 32.74], [2.15, 10.21, 32.89], [1.94, 1.85, 32.76], [6.14, 0.6, 31.94], [4.52, 0.77, 31.57], [0.66, 2.9, 30.82], [7.18, 0.58, 30.59]], "largest_force_eV_per_A": 0.019}, "run_times": ["structure search with the learned potential PET-MAD and D3 (184 atoms): 375 s on 16 vCPUs (AMD EPYC).", "r²SCAN+rVV10 potentials and edges of a bulk crystal in our DFT code, 2 runs (13 to 20 atoms): 6 s each on 16 vCPUs (AMD EPYC).", "HSE06 band edges of a bulk crystal in our DFT code, 2 runs (13 to 20 atoms): 18 to 21 s each on 16 vCPUs (AMD EPYC).", "r²SCAN+rVV10 relaxation of a slab in our DFT code, 3 runs (80 to 184 atoms): 138 to 1,397 s each on 16 vCPUs (Intel Xeon).", "r²SCAN+rVV10 single point of a slab in our DFT code, 3 runs (80 to 184 atoms): 105 to 614 s each on 16 vCPUs (Intel Xeon)."]}